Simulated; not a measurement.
{"property": "nucleation of a metal on a surface: a small cluster, flat against heaped", "metal": "Rh", "atoms": 3, "substrate": "Si(111), with one CH₃ on each top Si atom", "series": ["Rh clusters on Si(111), with one CH₃ on each top Si atom, by the number of atoms", "Clusters of 3 atoms on Si(111), with one CH₃ on each top Si atom, by the metal", "Clusters of 3 Rh atoms, by the substrate"], "slab": "The slab was cut from the bulk crystal, with 3 bilayers and an H-capped back. The lowest bilayer and its H are held. Its cell has 99 atoms. A cluster on top may be only metastable, and bindings can't be compared between metals here.", "method": "Plane-wave PAW DFT, with a dipole correction, a 2×2 k-mesh and 0.03 eV of Gaussian smearing, from which the energies are extrapolated to none. r²SCAN+rVV10 (cutoff 510 eV) chose the structures. PBEsol (510 eV) and rev-vdW-DF2 (510 eV) relaxed those again wherever they give a value, with no wider search. All are on r²SCAN+rVV10's lattice. In the DFT code each final energy had a search for lower electronic states with collinear spins, which doesn't try every magnetic order. There is no spin–orbit, zero-point or thermal term, and no vibrations were calculated. The free atom is in each method's lowest state, which needn't be the real atom's.", "search": "The learned potentials PET-MAD-S v1.6.0 and PET-OMat-S v1.0.0 (with D3) and a third one relaxed 454 random, grown and altered starts, some of them as deep as the lone adatom, and any that split or came within 4.3 Å of its periodic image was dropped. r²SCAN+rVV10 at 450 eV on a 1×1 k-mesh shifted off Γ began to relax 29 of their low structures, and went on with 13, of which 3 had the full settings. A potential also chose some of the relaxations' steps, but every structure here ends on DFT's own forces (at most 0.06 eV/Å, or 0.08 in the other relaxed methods).", "definitions": "A cluster is heaped if an atom sits on top of others, or stands over 1.2 Å above one and clearly further from the slab, so an upright one counts. Any other is called flat, and can be tilted, puckered or even three-dimensional. Either may be a saddle. One under which a bond of the slab has parted counts apart, as reacted. Reactions, alloying and defects weren't searched for. But for their difference, the energies are of the lower of flat and heaped, and a positive binding is a gain.", "known_errors": "This method missed our own marks against measurements. In r²SCAN+rVV10, dimers' binding on metals had a median error of 47% (0.09 eV; always guessing the measured median gives 34%), too strong in 6 of 14, with the right sign in 10 of 11 changes over 0.1 eV. Lone atoms' binding, nearly all on metals, had a median error of 26% (0.53 eV; always guessing the measured median gives 15%), too strong in 21 of 26, with the right sign in 48 of 62 changes over 0.1 eV. Whether the flat cluster of six is the lower gave the observed wetting in 50 of 59 pairs, and wrongly said 'wets' in 9 and 'does not wet' in 0, while guessing that metals alone are wetted gets 50. No nitride, silica or passivated face was among these. A search of twice the effort from another seed, on 25 random pairs of this sort, ended over 0.1 eV lower for 8 of 129 structures and as much higher for 1 (by at most 1.2 eV, or 11% of that one's binding against free atoms). It found 6 forms that the first hadn't, and missed 3. With a denser mesh (and a metal one layer thicker) or a wider sheet, the binding per atom of 12 clusters of four against free atoms moved by at most 0.09 eV (2%). Heaped less flat moved by at most 0.11 eV (10% of its mean size), but for one case whose new search missed the lowest heap, by 2.0 eV.", "doubts": ["Some of these results are doubtful; see the notes after them."], "note": "Its flat form's atoms differ in height by 1.3 Å, so that form isn't a level layer.", "energies_eV": {"heaped less flat, for the whole cluster (positive if flat is lower)": {"r²SCAN+rVV10": 8.57, "PBEsol": 9.41, "rev-vdW-DF2": 8.25}, "binding per atom, against lone adatoms": {"r²SCAN+rVV10": 0.65, "PBEsol": 0.61, "rev-vdW-DF2": 0.67}, "binding of the last atom, against a lone adatom": {"r²SCAN+rVV10": 1.29, "rev-vdW-DF2": 1.31}, "energy per atom over the bulk metal": {"r²SCAN+rVV10": 0.44, "PBEsol": 0.13, "rev-vdW-DF2": 0.53}, "binding per atom, against free atoms": {"r²SCAN+rVV10": 5.35, "PBEsol": 6.55, "rev-vdW-DF2": 5.58}}, "agreement_on_the_sign": {"heaped less flat, for the whole cluster (positive if flat is lower)": "all 3 methods agree", "binding per atom, against lone adatoms": "all 3 methods agree"}, "changes_of_form": ["Of the flat structures that r²SCAN+rVV10 followed, 4 reacted with the surface and 3 became heaped. So the one that is given may be barely stable, or a saddle."], "structures_in_r²SCAN+rVV10": {"surface_cell_ang": [[11.53, 0.0], [-5.77, 9.99]], "flat": {"shape": "planar", "raised_atoms": 0, "distances_between_neighbours_ang": [2.75, 2.8], "each_atom's_nearest_in_the_slab_ang": ["Si 2.33, Si 2.34, Si 2.38, Si 2.41, Si 2.43, Si 2.50", "Si 2.35, Si 2.47, Si 2.47, Si 2.47, Si 2.48, Si 2.66", "Si 2.32, Si 2.34, Si 2.39, Si 2.39, Si 2.40, Si 2.47"], "heights_over_the_clean_slab's_highest_atom_but_H_ang": [-2.7, -3.86, -2.52], "largest_move_of_a_slab_atom_but_H_ang": 0.42, "atoms'_Hirshfeld_moments_muB": [0.0, 0.0, 0.0], "moment_of_the_cell_muB": 0.0, "work_function_eV": 3.41, "binding_within_the_cluster_lifted_off_and_frozen_eV": 3.55, "binding_of_that_frozen_cluster_to_the_slab_eV": 12.49, "distance_to_its_periodic_image_ang": 7.8, "atoms_from_its_middle_ang": ["Rh 1.88 -0.56 0.32", "Rh -0.01 1.08 -0.83", "Rh -1.87 -0.52 0.51"], "nearest_slab_atoms_ang": ["Si 0.05 0.41 1.41", "Si -0.05 -1.97 0.28", "Si 3.97 -1.60 0.38", "Si -2.08 1.84 0.28", "Si -2.10 -2.75 1.35", "Si -4.01 -1.59 0.39", "Si 1.93 -2.76 1.29", "Si 2.06 1.86 0.28", "Si 2.00 1.83 -2.07", "Si -3.91 0.65 1.27", "Si -2.03 1.79 -2.07", "Si 3.88 0.63 1.23", "Si -0.02 2.89 -2.79", "Si -0.04 -1.51 -2.02", "Si 1.94 -0.42 -2.78", "Si 3.84 -1.58 -1.98", "Si -2.02 -0.46 -2.79", "Si -3.92 -1.59 -1.98"]}, "heaped": {"shape": "planar", "raised_atoms": 1, "distances_between_neighbours_ang": [2.29, 2.57, 2.68], "each_atom's_nearest_in_the_slab_ang": ["H 1.98, H 2.02, C 2.27, C 2.30, Si 2.45, Si 2.52, Si 2.60", "H 1.96, H 2.03, C 2.36", "H 2.02, H 2.03"], "heights_over_the_clean_slab's_highest_atom_but_H_ang": [-0.34, 1.55, 2.21], "largest_move_of_a_slab_atom_but_H_ang": 0.4, "bader_charge_e": -0.02, "atoms'_Hirshfeld_moments_muB": [0.4, 1.4, 1.1], "moment_of_the_cell_muB": 3.0, "highest_filled_and_lowest_empty_level_on_the_mesh_from_the_vacuum_eV": [-3.81, -3.31], "binding_within_the_cluster_lifted_off_and_frozen_eV": 5.45, "binding_of_that_frozen_cluster_to_the_slab_eV": 2.03, "distance_to_its_periodic_image_ang": 9.7, "atoms_from_its_middle_ang": ["Rh -0.01 -0.53 -1.48", "Rh 0.02 1.36 0.41", "Rh 0.00 -0.83 1.07"], "nearest_slab_atoms_ang": ["H -0.98 2.48 -0.86", "H -1.55 -0.69 -0.23", "H 1.54 -0.78 -0.22", "H 0.90 2.69 -0.84", "C 2.23 -0.58 -1.16", "C -2.29 -0.54 -1.15", "C -0.09 3.08 -1.20", "Si 1.86 -0.48 -3.06", "H -0.33 -2.91 -0.73", "Si -1.99 -0.47 -3.06", "Si -0.08 0.72 -3.75", "H 2.78 0.31 -0.87", "H -2.82 0.36 -0.85", "H -0.21 4.09 -0.83", "H 2.88 -1.45 -1.10", "H -2.92 -1.42 -1.01", "H 2.98 2.28 -0.72", "C -0.01 -3.87 -1.15"]}}, "lone_adatom": {"binding_against_the_free_atom_eV": {"r²SCAN+rVV10": 4.7, "PBEsol": 5.94, "rev-vdW-DF2": 4.91}, "in_r²SCAN+rVV10": {"each_atom's_nearest_in_the_slab_ang": ["Si 2.33, Si 2.33, Si 2.37, Si 2.39, Si 2.39, Si 2.46"], "heights_over_the_clean_slab's_highest_atom_but_H_ang": [-2.66], "largest_move_of_a_slab_atom_but_H_ang": 0.18, "atoms'_Hirshfeld_moments_muB": [0.1], "moment_of_the_cell_muB": 0.5, "work_function_eV": 3.54}}, "free_atom's_unpaired_electrons": {"r²SCAN+rVV10": 3.0, "PBEsol": 3.0, "rev-vdW-DF2": 3.0, "HSE06+D3(BJ)": 3.0}, "bulk_metal_cohesive_energy_eV": {"r²SCAN+rVV10": 5.79, "PBEsol": 6.67, "rev-vdW-DF2": 6.11}, "clean_slab_in_r²SCAN+rVV10": {"band_edges_from_the_vacuum_on_a_3x3_mesh_through_Gamma_eV": [-3.96, -2.72]}, "other_runs": "Those of the lone adatom, the clean slab and the other references are in this pair's record of two atoms, and each smaller cluster's in its own.", "notes_on_the_results": {"doubts": ["The lone adatom lies 2.7 Å below the slab's highest atom but H, and so in the surface or a hollow of it.", "An atom of the flat cluster of 2 lies 3.2 Å below the slab's highest atom but H, and so in the surface or a hollow of it.", "An atom of the flat cluster lies 3.9 Å below the slab's highest atom but H, and so in the surface or a hollow of it.", "The cluster that the energies use lies wholly beneath the slab's top layer, so they say nothing of how the metal binds to this surface or wets it.", "The flat cluster lies down in the surface or beneath it, and the heaped one higher, so heaped less flat compares two places, and isn't a preference of shape.", "The program questioned the state or energy of the heaped cluster of 2 in HSE06+D3(BJ) (dispersion_reference_change)."]}, "run_times": ["relaxations with a learned potential, and not DFT, 4 runs (102 atoms): 1 to 17 s each on one shared H100.", "search for a cluster's structures on the learned potential PET-MAD-S v1.6.0 (102 atoms): 1,296 s on 8 vCPUs (AMD EPYC).", "search for a cluster's structures on the learned potential PET-OMat-S v1.0.0 (102 atoms): 1,079 s on 8 vCPUs (AMD EPYC).", "r²SCAN+rVV10 points of a first look at a cluster, in the DFT code, 6 runs (102 atoms): 95 to 658 s each on 8 vCPUs (AMD EPYC, Intel Xeon).", "r²SCAN+rVV10 points of a first look at a cluster (first steps chosen on PET-OMat-S v1.0.0, corrected to them), in the DFT code, 6 runs (102 atoms): 145 to 439 s each on 8 vCPUs (AMD EPYC, Intel Xeon).", "r²SCAN+rVV10 points of a first look at a cluster (first steps chosen on PET-MAD-S v1.6.0, corrected to them), in the DFT code, 9 runs (102 atoms): 104 to 332 s each on 8 vCPUs (AMD EPYC, Intel Xeon).", "r²SCAN+rVV10 points that relax a cluster (first steps chosen on PET-OMat-S v1.0.0, corrected to them), in the DFT code, 5 runs (102 atoms): 54 to 791 s each on 8 vCPUs (AMD EPYC, Intel Xeon).", "r²SCAN+rVV10 points that relax a cluster (first steps chosen on PET-MAD-S v1.6.0, corrected to them), in the DFT code, 4 runs (102 atoms): 61 to 470 s each on 8 vCPUs (AMD EPYC).", "r²SCAN+rVV10 points that relax a cluster, with the search for lower states (first steps chosen on PET-OMat-S v1.0.0, corrected to them), in the DFT code, 2 runs (102 atoms): 347 to 489 s each on 16 vCPUs (AMD EPYC).", "r²SCAN+rVV10 points that relax a cluster, with the search for lower states (first steps chosen on PET-MAD-S v1.6.0, corrected to them), in the DFT code (102 atoms): 721 s on 16 vCPUs (AMD EPYC).", "r²SCAN+rVV10 points that relax a cluster, in the DFT code (102 atoms): 2,149 s on 8 vCPUs (Intel Xeon).", "search for a cluster's structures at the lone adatom's depth, on the learned potential PET-MAD-S v1.6.0, 3 runs (102 atoms): 69 to 145 s each on 16 vCPUs (AMD EPYC, Intel Xeon).", "search for a cluster's structures at the lone adatom's depth, on the learned potential PET-OMat-S v1.0.0, 3 runs (102 atoms): 81 to 157 s each on 16 vCPUs (AMD EPYC, Intel Xeon).", "r²SCAN+rVV10 points of a first look at a cluster (first steps chosen on PET-MAD-S v1.6.0, corrected to them), in the DFT code, 2 runs (102 atoms): 28 to 29 s each on one H100.", "r²SCAN+rVV10 points of a first look at a cluster (first steps chosen on PET-OMat-S v1.0.0, corrected to them), in the DFT code, 3 runs (102 atoms): 19 to 28 s each on one H100.", "r²SCAN+rVV10 points that relax a cluster (first steps chosen on PET-MAD-S v1.6.0, corrected to them), in the DFT code (102 atoms): 25 s on one H100.", "PBEsol points that relax a cluster, with the search for lower states (first steps chosen on PET-OMat-S v1.0.0, corrected to them), in the DFT code, 2 runs (102 atoms): 159 to 292 s each on 16 vCPUs (AMD EPYC, Intel Xeon).", "rev-vdW-DF2 points that relax a cluster, with the search for lower states (first steps chosen on PET-OMat-S v1.0.0, corrected to them), in the DFT code, 2 runs (102 atoms): 269 to 416 s each on 16 vCPUs (AMD EPYC, Intel Xeon).", "r²SCAN+rVV10 single points of a cluster lifted off its slab, with the search for lower states, in the DFT code, 2 runs (3 atoms): 433 to 1,599 s each on 8 vCPUs (Intel Xeon)."]}